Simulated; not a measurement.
{"film": "amorphous Ga₂O₃", "defect": "one H in an oxygen vacancy", "series": "Single H atoms in oxygen vacancies in amorphous Ga₂O₃, from site to site", "method": "Plane-wave PAW DFT in our DFT code, at the one k-point (¼, ¼, ¼) and at the film's own fixed lattice. r²SCAN found the structures, with the middle of a smooth cutoff at 330 eV in the searches and then at 540 eV. HSE06, DD-PBE0 and HISS are single points at those structures, at 510 eV. DD-PBE0 has 1/ε∞ = 0.307 of exact exchange, by the film's calculated ε∞, and HISS is a double range-separated hybrid. An even number of electrons was relaxed without spin, and then tested for a lower magnetic state in r²SCAN, but in the hybrids only at saddles with a narrow gap. \"HSE06, relaxed\" is no single point, but has each structure converged again in HSE06. At each charge DFT relaxed starting structures about the site, and for a full shell that stayed there a learned potential proposed more. The lowest form at the site was taken, which needn't be the lowest in the cell. Where hops were searched, it then settled, step by step, into any lower minimum that it reaches with its electrons kept, either over less than 0.2 eV or, if that minimum is no hop away, by a way no higher than its lowest hop. Values are for the settled form unless they say otherwise. Only forms with the H on metal were searched, and a hydroxyl beside trapped electrons may lie lower. Further electrons count as the defect's if a metal within 4.2 Å of the H has a good share of them, so their trap may be a new bond beside it. Some starts at −1 moved metals or an O by 1 to 3 Å to make room for one, and how fast such a form arises is unknown. The learned potential followed up only the first round of those starts, and only where that gave a new or lower form. A hop moves an O or H by over 1.5 Å to another site, or changes what an H is bonded to. It keeps any trapped electrons at every minimum and saddle on its way, and in r²SCAN has a barrier back of at least 0.15 eV. Its barrier is r²SCAN's highest saddle over the start, with no zero-point energy or correction for images. Where it has several, those within 0.1 eV of that one were tested too, and some lower ones, as where its prefactor is large. Its rate adds the waiting time over any of them that lengthens the wait by a quarter or more in some method. An untested one may still be the slowest. A rate is along that one way, and counts no time in any minimum but the start. A hop's end may fall further. A single hop may be undone, so these aren't the activation energies of diffusion. Climbing-image nudged elastic bands (NEBs) ran towards the likeliest neighbouring minima. A saddle was sought at each hump, and any that converged was relaxed down both sides, until saddles, or NEBs with no hump, joined the two ends, or a few rounds had run. The lowest hops found are given, with each sort of end in turn. Rates are from harmonic transition-state theory with quantum modes and no thermal expansion, times Skodje and Truhlar's tunnelling factor for a parabolic barrier. A prefactor is one saddle's rate divided by exp(−barrier/kT), so it includes the zero-point energy, which the barrier leaves out. Every method's rate has r²SCAN's prefactor, in which any other mode within 15 cm⁻¹ of zero counts as 15. The modes are the whole cell's, at the lower cutoff. Structures and charges are r²SCAN's. In, Ga and Zn count as bonded to O within 2.65, 2.35 and 2.5 Å, and to H within 2.45, 2.2 and 2.25. A bond to O is broken or made if it passes that by 0.15 Å on both sides. Coordinates are in Å from the O, the vacant site, the H or the middle of two H.", "film's_making": "The film is modelled by 8 cubic, periodic and stoichiometric cells of 180 atoms, with no surface and no hydrogen of their own. A learned potential cooled each from a melt, at 10 K/ps from 1,900 to 700 K, at no pressure. r²SCAN relaxed the cells to zero pressure, though a cube keeps a shear stress of about 1 GPa, and aged them: it put a vacancy (neutral, and +2) or a proton at each O, or a hydride beside each metal atom, relaxed, undid that and relaxed again, and kept any form that was over 0.04 eV lower with no O–O or metal–metal bond. A wider search can still find lower ones. A sputtered or ALD film isn't made so, and its structure may differ.", "known_errors": "At 34 sites r²SCAN's search was repeated with twice the effort and another seed. Of their 50 lowest barriers, 37 stayed within 0.05 eV. The rest moved by a median of 24%, and three several-fold, mostly as the defect began in another form. At the full cutoff and with opposite finite differences, 12 hops' r²SCAN prefactors moved by 0.08 of a decade (root mean square; 20%), but the harmonic approximation itself wasn't tested. Converged again in cells eight times as large, in r²SCAN at the lower cutoff, 61 barriers moved by 0.10 eV (root mean square; 12% of their mean), and most where the defect rearranges the film widely. Nine more had saddles whose filled level lay over r²SCAN's conduction edge or within 0.3 eV of it, and at least four of those ionised. Even with their electrons kept at the defect, the nine fell by 25% on average (17% in HSE06 at those structures), and two by over 75%. At the same structures, 31 r²SCAN barriers differed in VASP by 0.05 eV (root mean square; 6%). Against the RPA at the same structures, 36 barriers of defects with H were on average 12% lower in r²SCAN, and 7 to 8% in HSE06 and DD-PBE0, while HISS's scattered by 12%. For 24 of bare vacancies, the root mean square difference was 5% in HSE06 and DD-PBE0, 10% in r²SCAN and 14% in HISS.", "lab_check": "We found no measured barrier or rate that is known to be this defect's, so these values are unchecked. Models of films' anneals and transistors' drift that were built on like calculations have missed their tests against measurements.", "cell": {"atoms": "Ga72 O108", "side_Å": 12.74, "film's_density_g/cm³": 5.26}, "site": "cell 3, site 165 (Ga3), an O that was chosen at random, apart from its cell's others", "charges": [{"charge": "+1", "start": {"vacant_O_site_in_the_perfect_film": {"its_metals_(and_how_many_O_each_has)": "Ga at 1.81 Å (5 O), Ga at 1.82 Å (5 O), Ga at 1.88 Å (5 O)", "Bader_charge_e": -1.32, "electron's_potential_energy_over_the_mean_at_O_eV": 0.3}, "hydrogen_is": "H on metal", "hydrogen": [{"nearest_O_Å": 2.405, "its_metals": "Ga at 1.65 Å (4 O), Ga at 1.73 Å (4 O)", "Bader_charge_e": -0.49}]}, "search": "52 relaxations at neighbouring places, 31 NEBs and 34 saddles", "hops": [{"hop": "from H on metal to a hydroxyl", "saddles_on_the_way": 3, "H_moves_Å": [2.34], "film's_change": {"furthest_move": "O by 1.26 Å", "move_over_0.5_Å": "5 O and 2 Ga", "bonds_broken": "5 Ga–O", "bonds_made": "4 Ga–O"}, "saddle": {"its_unstable_mode_moves_most": "H", "hydrogen": [{"nearest_O_Å": 1.433, "next_O_Å": 2.31, "between_those_O_Å": 2.67, "nearest_O's_metals": "Ga at 1.87 Å (4 O), Ga at 2.04 Å (5 O), Ga at 2.07 Å (6 O)", "its_metals": "Ga at 1.83 Å (4 O), Ga at 1.92 Å (4 O)", "Bader_charge_e": 0.0}], "atoms_within_3.5_Å_of_the_moving_H_xyz": "H 0.00 0.00 0.00; O -0.23 -0.99 1.01; Ga -0.79 0.49 -1.58; Ga 0.24 1.83 0.52; O -1.60 1.31 1.03; O -0.11 -1.59 -1.71; Ga -0.61 -2.42 -0.14; O 0.80 1.32 2.22; Ga -1.73 -0.13 2.10; O -2.44 -0.51 -1.24; Ga 1.03 -0.63 2.61; O 2.16 1.90 0.13; O 2.57 -0.83 1.31; O -2.16 2.00 -1.55", "imaginary_wavenumber_cm⁻¹": 1218}, "end": {"hydrogen_is": "a hydroxyl", "hydrogen": [{"nearest_O_Å": 0.977, "next_O_Å": 2.23, "between_those_O_Å": 2.72, "nearest_O's_metals": "Ga at 1.95 Å (4 O), Ga at 2.14 Å (6 O), Ga at 2.16 Å (5 O)", "Bader_charge_e": 0.56}], "trapped_electrons": {"of_the_highest_filled_level": "Ga with 4 O has 23% (and gains 0.74 e), Ga with 4 O has 16% (and gains 0.47 e)", "closest_of_those_metals": "Ga–Ga at 2.49 Å, against 3.16 in the perfect film"}}, "end_over_the_start_eV": {"r²SCAN": 0.43, "HSE06": 0.44, "DD-PBE0": 0.5, "HISS": 0.56, "HSE06, relaxed": 0.43}, "barrier_eV": {"r²SCAN": 1.31, "HSE06": 1.4, "DD-PBE0": 1.48, "HISS": 1.56, "HSE06, relaxed": 1.4}, "barrier's_range_across_methods": {"eV": 0.26, "percent_of_their_mean": 18}, "zero-point_change_eV": -0.11, "rates": {"100 °C": {"prefactor_THz": 12000.0, "log10_of_the_rate_per_second": {"r²SCAN": -1.6, "HSE06": -2.9, "DD-PBE0": -4.0, "HISS": -5.0, "HSE06, relaxed": -2.8}, "range_in_decades": 3.5, "H's_rate_over_D's": 3.9}, "250 °C": {"prefactor_THz": 3900.0, "log10_of_the_rate_per_second": {"r²SCAN": 3.0, "HSE06": 2.1, "DD-PBE0": 1.3, "HISS": 0.5, "HSE06, relaxed": 2.1}, "range_in_decades": 2.5, "H's_rate_over_D's": 2.2}, "400 °C": {"prefactor_THz": 2500.0, "log10_of_the_rate_per_second": {"r²SCAN": 5.6, "HSE06": 4.9, "DD-PBE0": 4.3, "HISS": 3.7, "HSE06, relaxed": 4.9}, "range_in_decades": 1.9, "H's_rate_over_D's": 1.8}}, "notes": ["Its prefactor is unusually large, as the modes are much softer at the saddle. The harmonic rate may be too high, or another of its saddles may limit it."]}, {"hop": "from H on metal to a hydroxyl", "saddles_on_the_way": 3, "H_moves_Å": [2.24], "film's_change": {"furthest_move": "O by 1.34 Å", "move_over_0.5_Å": "4 O and 2 Ga", "bonds_broken": "8 Ga–O", "bonds_made": "4 Ga–O"}, "saddle": {"its_unstable_mode_moves_most": "H", "hydrogen": [{"nearest_O_Å": 1.453, "its_metals": "Ga at 1.67 Å (3 O)", "Bader_charge_e": 0.07}], "atoms_within_3.5_Å_of_the_moving_H_xyz": "H 0.00 0.00 0.00; O -0.16 -1.39 -0.40; Ga -1.23 1.00 -0.53; Ga 0.01 2.01 1.63; Ga -0.80 -2.22 1.10; O -0.55 -0.95 2.37; O -2.72 -0.20 -0.23; O -0.56 1.36 -2.38; Ga 1.08 -2.19 -1.53; O 2.46 0.32 -1.53; O 1.86 2.01 1.17; O -1.79 1.44 1.94; Ga 2.45 1.81 -0.52; O 2.28 -0.69 2.42; O -2.50 2.39 -0.49", "imaginary_wavenumber_cm⁻¹": 1170}, "end": {"hydrogen_is": "a hydroxyl", "hydrogen": [{"nearest_O_Å": 0.975, "next_O_Å": 2.4, "between_those_O_Å": 2.73, "nearest_O's_metals": "Ga at 1.92 Å (4 O), Ga at 1.92 Å (5 O)", "Bader_charge_e": 0.59}], "trapped_electrons": {"of_the_highest_filled_level": "Ga with 3 O has 25% (and gains 0.83 e), Ga with 4 O has 14% (and gains 0.40 e)", "closest_of_those_metals": "Ga–Ga at 2.46 Å, against 3.16 in the perfect film"}}, "end_over_the_start_eV": {"r²SCAN": 0.41, "HSE06": 0.4, "DD-PBE0": 0.44, "HISS": 0.46, "HSE06, relaxed": 0.39}, "barrier_eV": {"r²SCAN": 1.35, "HSE06": 1.43, "DD-PBE0": 1.47, "HISS": 1.49, "HSE06, relaxed": 1.42}, "barrier's_range_across_methods": {"eV": 0.14, "percent_of_their_mean": 10}, "zero-point_change_eV": -0.07, "rates": {"100 °C": {"prefactor_THz": 4300.0, "log10_of_the_rate_per_second": {"r²SCAN": -2.6, "HSE06": -3.7, "DD-PBE0": -4.3, "HISS": -4.5, "HSE06, relaxed": -3.5}, "range_in_decades": 1.9, "H's_rate_over_D's": 3.6}, "250 °C": {"prefactor_THz": 1900.0, "log10_of_the_rate_per_second": {"r²SCAN": 2.3, "HSE06": 1.5, "DD-PBE0": 1.1, "HISS": 0.9, "HSE06, relaxed": 1.6}, "range_in_decades": 1.4, "H's_rate_over_D's": 2.2}, "400 °C": {"prefactor_THz": 1400.0, "log10_of_the_rate_per_second": {"r²SCAN": 5.0, "HSE06": 4.4, "DD-PBE0": 4.1, "HISS": 4.0, "HSE06, relaxed": 4.5}, "range_in_decades": 1.1, "H's_rate_over_D's": 1.8}}, "notes": ["Its prefactor is unusually large, as the modes are much softer at the saddle. The harmonic rate may be too high, or another of its saddles may limit it."]}, {"hop": "H moves among the metals", "saddles_on_the_way": 1, "H_moves_Å": [3.82], "film's_change": {"furthest_move": "O by 0.57 Å", "move_over_0.5_Å": "1 O and 1 Ga", "bonds_made": "1 Ga–O"}, "saddle": {"its_unstable_mode_moves_most": "H", "hydrogen": [{"nearest_O_Å": 2.206, "its_metals": "Ga at 1.59 Å (4 O), Ga at 2.11 Å (4 O)", "Bader_charge_e": -0.44}], "atoms_within_3.5_Å_of_the_moving_H_xyz": "H 0.00 0.00 0.00; Ga 0.28 1.49 -0.49; Ga -0.86 -1.17 -1.53; O -0.64 -0.87 1.92; O 0.08 0.30 -2.22; Ga 0.83 -1.85 1.14; O -0.32 2.03 1.21; O 0.31 -2.32 -0.66; O 1.79 -0.32 1.88; Ga 0.31 0.69 2.55; O -2.51 -1.07 -0.58; O 1.91 2.28 -0.80; O -0.48 3.00 -1.47; Ga -2.09 2.15 1.72; Ga 1.68 0.33 -3.05", "imaginary_wavenumber_cm⁻¹": 196}, "end": {"hydrogen_is": "H on metal", "hydrogen": [{"nearest_O_Å": 2.332, "its_metals": "Ga at 1.60 Å (4 O)", "Bader_charge_e": -0.47}]}, "end_over_the_start_eV": {"r²SCAN": 1.42, "HSE06": 1.44, "DD-PBE0": 1.44, "HISS": 1.48, "HSE06, relaxed": 1.43}, "barrier_eV": {"r²SCAN": 1.89, "HSE06": 1.87, "DD-PBE0": 1.89, "HISS": 1.95, "HSE06, relaxed": 1.87}, "barrier's_range_across_methods": {"eV": 0.08, "percent_of_their_mean": 4}, "zero-point_change_eV": -0.02, "rates": {"100 °C": {"prefactor_THz": 15.0, "log10_of_the_rate_per_second": {"r²SCAN": -12.4, "HSE06": -12.1, "DD-PBE0": -12.4, "HISS": -13.2, "HSE06, relaxed": -12.1}, "range_in_decades": 1.1, "H's_rate_over_D's": 1.2}, "250 °C": {"prefactor_THz": 14.0, "log10_of_the_rate_per_second": {"r²SCAN": -5.1, "HSE06": -4.9, "DD-PBE0": -5.0, "HISS": -5.7, "HSE06, relaxed": -4.9}, "range_in_decades": 0.8, "H's_rate_over_D's": 1.2}, "400 °C": {"prefactor_THz": 14.0, "log10_of_the_rate_per_second": {"r²SCAN": -1.0, "HSE06": -0.9, "DD-PBE0": -1.0, "HISS": -1.5, "HSE06, relaxed": -0.9}, "range_in_decades": 0.6, "H's_rate_over_D's": 1.2}}}]}], "note_on_the_runs": "A run of rough relaxations has up to four, with the time of all and the steps of the longest.", "run_times": ["rough r²SCAN relaxations of a search, in our DFT code, 18 runs (180 atoms): 331 to 945 s each on 8 vCPUs (AMD EPYC, Intel Xeon).", "rough r²SCAN bands, with their saddles and descents, in our DFT code, 31 runs (180 atoms): 183 to 2,580 s each on 8 vCPUs (AMD EPYC, Intel Xeon).", "r²SCAN saddle search and single point, in our DFT code, 3 runs (180 atoms): 328 to 335 s each on 8 vCPUs (AMD EPYC).", "single points in HSE06, DD-PBE0, HISS, with the search for lower states, in our DFT code, 6 runs (180 atoms): 37 to 65 s each on one H200.", "HSE06 saddle search and single point, in our DFT code, 3 runs (180 atoms): 24 to 30 s each on one H200.", "r²SCAN relaxation and single point, in our DFT code, 3 runs (180 atoms): 264 to 279 s each on 8 vCPUs (AMD EPYC).", "HSE06 relaxation and single point, in our DFT code, 3 runs (180 atoms): 23 to 32 s each on one H200.", "the whole cell's rough r²SCAN force constants, by finite differences, in our DFT code, 4 runs (180 atoms): 162 to 231 s each on one H200."]}